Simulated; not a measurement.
{"formula": "ZrWRh6", "space_group": "P4/mmm", "property": "orbital make-up of the electronic states", "method": {"name": "r²SCAN, with Löwdin's projections of the states", "program": "our DFT code", "known_error": "In our tests on 61 crystals, our DFT code and VASP agreed within 0.05 eV on a centre and 1 point on a share nine times in ten, but another choice of orbitals often changes a share by 10 to 60% of itself, and typically moves a centre by 0.1 eV, or by 0.3 for an early metal's d and 0.7 for a metal's p."}, "notes": ["Our DFT code projects the states on free atoms' orbitals, made orthogonal by Löwdin's method, and our own script averages over energy, so counts and shares are approximate.", "A shell's centre is the mean energy of the middle 80% of its filled states, over all its element's atoms, and its marks are the means around their 10% and 90% points. Its count includes its share of the bonds, so a formally empty shell has one too.", "Energies are from the Fermi level, and states are counted down to −12 eV, or −17 for Zr 4d and W 5d. A shell may have gaps between its marks, so its centre is a mean and needn't be a level. Weight in a distant band can pull a mark far out, and the centre too.", "Densities of states are of both spins, and are converged to about 5%, except beside narrow peaks and in dips. Those at the Fermi level are averaged over about 0.1 eV, so beside a steep edge they take in its tail.", "The rest of the states lies in shells that aren't named, such as most elements' outer s, or in no orbital, as between the atoms. Most metals' empty p shells aren't projected on, so their neighbours' counts and shares take in part of that weight.", "These states are calculated without spin–orbit coupling, which would split W 5d."], "values": {"filled_shells": {"Zr 4d": {"electrons_per_atom": 2.9, "centre_eV": -3.09, "lower_mark_eV": -5.3, "upper_mark_eV": -0.8}, "W 5d": {"electrons_per_atom": 4.7, "centre_eV": -3.53, "lower_mark_eV": -5.6, "upper_mark_eV": -0.9}, "Rh 4d": {"electrons_per_atom": 8.2, "centre_eV": -3.02, "lower_mark_eV": -5.2, "upper_mark_eV": -1.0}}, "states_at_the_fermi_level_per_eV_per_atom": 0.54, "mean_states_per_eV_per_atom_in_ranges_from_the_fermi_level": {"−1.5 to 0 eV": 1.0, "−0.3 to 0 eV": 0.54, "0 to 0.3 eV": 0.55, "0 to 1.5 eV": 0.7}, "shares_at_the_fermi_level_percent": {"Rh 4d": 77, "W 5d": 8, "Zr 4d": 4, "the rest": 11}, "states_at_the_fermi_level_per_eV_per_atom_of_its_element": {"Zr 4d": 0.19, "W 5d": 0.33, "Rh 4d": 0.55}}, "structure": {"cell": {"a": 5.492, "c": 3.87}, "sites": [["Zr", "1a", 0, 0, 0], ["W", "1c", 0.5, 0.5, 0], ["Rh", "2f", 0, 0.5, 0], ["Rh", "4k", 0.2585, 0.2585, 0.5]], "relaxed_in": "r²SCAN", "starting_structure": "a guess, made by putting other elements into another crystal's structure, and relaxing or resizing it with learned potentials"}, "ground_state": {"method": "r²SCAN", "program": "our DFT code", "energy_above_hull_meV_per_atom": 0, "magnetic_order": "none"}, "notes_on_the_results": {"notes": ["Within 1.5 eV of the Fermi level the density of states, per eV and atom and averaged over about 0.1 eV, is highest (1.59) at the lower end of that range. Within 1.5 eV of the Fermi level it is lowest (0.37) at +0.75 eV."]}, "run_times": {"this_property": ["Our DFT code, r²SCAN single point with density of states (8 atoms, 441 k-points, 2,448-point k-mesh for the density of states): 13 s on 16 vCPUs (AMD EPYC)."]}}